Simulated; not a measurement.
{"formula": "LaRhPtAs2", "space_group": "P4/nmm", "property": "magnetic ground state among collinear orders", "method": {"name": "r²SCAN", "program": "dft", "known_error": "On metals with no moment on V to Ni or in an f shell in our tests, it told rightly whether a magnet has a net moment or is an antiferromagnet in 4 of 7, gave moments to 7 of 18 that have no magnetic order, and made weak magnets' moments several times too large. Its competing phases and elements may have used any of our builds. Put on one zero, their energies agreed within 0.13 meV per atom in nine of ten, but about one magnetic run in fifty ended in another state."}, "notes": ["The moments are spins alone, and a site's is that within a sphere whose radius is about 0.4 of its atom's shortest bond.", "The values with spin–orbit coupling rest on a further run, with no atom moved and the spins started along c. All the others leave it out.", "The magnetic orders were compared without spin–orbit coupling, which is strong on Rh, and can change which is lowest.", "r²SCAN can give a metal moments that are too large, or that the real one lacks, and can choose the wrong order."], "caution": "Some of these results are doubtful; see the notes after them.", "values": {"magnetic_order": "antiferromagnetic", "kind_of_order_is_decided_in_this_method": false, "net_moment_μB_per_formula_unit": 0.0, "site_moments_μB": {"Rh": [0.41, -0.41]}, "with_spin_orbit": {"sizes_of_spin_moments_μB": {"Rh": 0.41}}, "without_it_on_the_same_k_points": {"sizes_of_spin_moments_μB": {"Rh": 0.42}}, "list_of_orders": [{"order": "the ground state's order (spins opposed in none of the Rh–Rh pairs at 3.10 Å and all at 10.05 Å)", "energy_meV_per_magnetic_atom": -1.8}, {"order": "parallel spins", "energy_meV_per_magnetic_atom": 0}, {"order": "spins opposed in half of the Rh–Rh pairs at 3.10 Å and all at 10.05 Å (0.2 μB on Rh)", "energy_meV_per_magnetic_atom": 23}, {"order": "spins opposed in half of the Rh–Rh pairs at 3.10 Å and none at 10.05 Å (0.2 μB on Rh)", "energy_meV_per_magnetic_atom": 23}]}, "structure": {"origin_choice": 2, "cell": {"a": 4.378, "c": 10.049}, "sites": [["La", "2c", 0.25, 0.25, 0.2465], ["Pt", "2c", 0.25, 0.25, 0.6226], ["Rh", "2a", 0.75, 0.25, 0], ["As", "2b", 0.75, 0.25, 0.5], ["As", "2c", 0.25, 0.25, 0.8713]], "relaxed_in": "r²SCAN", "starting_structure": "a guess, made by putting other elements into a known structure and scaling its cell"}, "ground_state": {"method": "r²SCAN", "program": "dft", "energy_above_hull_meV_per_atom": 58}, "notes_on_the_results": {"notes": ["By their coarse meshes of k-points, the list's energies can be several meV off.", "The magnetic order is undecided, since the lowest states are too close to rank with confidence. One of them has a net moment of 0.4 μB per formula unit, and the values are for another. Spins are parallel out to 9.79 Å, and opposed in all of the Rh–Rh pairs at 10.05 Å and in all at 10.52 Å. The spins form alternating (001) layers, 10.0 Å apart.", "This is the lowest state found from ten collinear starts. The list's distances and energies, per Rh, are from rougher runs with fewer k-points, on the structure relaxed from parallel spins. With the two compared states relaxed and with the full k-points, this state lies 0.8 meV per Rh below parallel spins. The list leaves out further states, from +24 up."]}}